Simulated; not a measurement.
{"material": "Fm-3m MgSe(100) on Ia-3 Sc₂O₃(110)", "family": "junctions of semiconductors and insulators", "design": {"substrate": "Sc2O3", "film": "MgSe", "fit": 1}, "method": "One abrupt interface between two stoichiometric slabs in vacuum, at 0 K, with the film strained to the substrate. Indices are on the axes of each space group's standard setting. Each crystal was relaxed beforehand in r²SCAN+rVV10 in VASP. The learned potential PET-MAD ranked its faces and endings, and with D3 chose the arrangement, and but for magnetic metals and some other magnets set the film's thinning and inner displacements and each slab's far face, which DFT holds as they are. r²SCAN+rVV10 in our DFT code (PAW, 480 eV, dipole correction) relaxed up to 6 Å on each side of the interface, and the same atoms of each slab alone, for up to three pairs of endings. The values are those of the pair with the highest work of separation less the cost of its two cuts, which is the potential's less what the bare slabs gain in DFT. Band edges are those of the unstrained bulk crystals in HSE06, plus any spin–orbit shift from r²SCAN in VASP, lined up by the atoms' potentials in each slab's middle, and followed to the interface along any field there.", "check_against_measurements": {"summary": "The valence offsets were compared with published measurements on 103 pairs, whatever face was measured, and the conduction offsets on 40, many of them derived from measured gaps. They were 0.91 and 0.93 eV off (root mean square). Half of the valence offsets were within 0.38 eV, but 19 missed by over 1 eV, and the worst by 3.9 eV. Sorted afterwards, those with a face that is said to be made neutral by a partly filled plane, or with a warning of a field, did no better than predicting no change, and those with a gap of over 6 eV were about 1.2 eV off. The work and the dipole are unchecked. About a fifth of the library was added after this comparison: most of its magnets, ordered alloys and semimetals, every crystal of over 24 atoms, and those with Pr, Nd or a noble gas.", "properties": {"valence offset": {"bar": "missed, with a mean error in a change of 0.92 eV, against a bar of 0.35 and 1.76 for predicting no change", "least_change_taken_as_resolved": "0.95 eV"}, "conduction offset": {"bar": "missed, with a mean error in a change of 0.70 eV, against a bar of 0.35 and 1.42 for predicting no change", "least_change_taken_as_resolved": "0.95 eV"}}}, "known_limit": "Our DFT code often warns that a k-mesh, which is shifted off Γ, lacks the crystal's symmetry. For 107 bulk crystals with that warning, the HSE06 gaps were within 0.1 eV of VASP's. Its effect on the slabs is untested.", "warnings": ["Only those faces of Sc₂O₃ that have small cells were tried, so it may have one of lower energy.", "Nothing tests how far the two crystals would react in time, or whether this interface could be grown. Other faces, endings or oxygen contents can give very different values."], "caution": "Some of these results are doubtful; see the notes after them.", "substrate": {"formula": "Sc2O3", "space_group": "Ia-3", "lattice_lengths_A": [9.841, 9.841, 9.841], "face": "(110)", "cells_in_the_ending": 1, "outer_planes_before_relaxing": "Sc₃O₃, ScO₃ at 0.4 Å, ScO₃ at 1.8 Å, Sc₃O₂ at 2.1 Å", "on_the_relaxed_bare_face": "each element's outermost atom lies at a depth of 0.0 Å for O and 0.1 Å for Sc", "hse06_gap_eV": 5.69, "r2scan_rvv10_gap_without_spin_orbit_coupling_eV": 4.42, "spin_orbit_coupling_included": false, "bare_ionisation_energy_eV": 6.5, "bare_electron_affinity_eV": 0.82}, "film": {"formula": "MgSe", "space_group": "Fm-3m", "lattice_lengths_A": [5.451, 5.451, 5.451], "face": "(100)", "cells_in_the_ending": 1, "outer_planes_before_relaxing": "MgSe, MgSe at 2.7 Å", "on_the_relaxed_bare_face": "each element's outermost atom lies at a depth of 0.0 Å for Se and 0.2 Å for Mg", "note": "The lattice lengths are the unstrained crystal's, and the bare levels the strained film's.", "hse06_gap_eV": 2.54, "r2scan_rvv10_gap_without_spin_orbit_coupling_eV": 2.47, "spin_orbit_coupling_included": true, "bare_ionisation_energy_eV": 5.51, "bare_electron_affinity_eV": 2.97}, "fit": "9 cells of MgSe(100) on 2 of Sc₂O₃(110), with [01-3] along [1-1-1], in 137.0 Å² and 366 atoms; the film is strained by +4.2% and −1.7% in the plane and −0.4% along its normal", "values": {"valence_offset_eV": 2.38, "conduction_offset_eV": -0.76, "work_of_separation_J_per_m2": 0.87, "shortest_distance_across_A": 2.0, "interface_dipole_eV": 1.39, "alignment": "straddling (type I), with the lower conduction edge in MgSe and the higher valence edge in MgSe"}, "standard_errors": {"valence_offset_eV": 0.04, "conduction_offset_eV": 0.04, "interface_dipole_eV": 0.04, "shortest_distance_across_A": 0.01}, "definitions": {"valence_offset_eV": "The film's valence edge less the substrate's.", "conduction_offset_eV": "The film's conduction edge less the substrate's.", "work_of_separation_J_per_m2": "The energy to part the interface into two relaxed slabs, with the film still strained.", "shortest_distance_across_A": "The shortest distance between an atom of the substrate and one of the film.", "interface_dipole_eV": "How far joining raises the film's levels against the substrate's, from where a common vacuum level puts them.", "standard_errors": "Rough allowances for tied endings, a field in a slab, charge in r²SCAN's bands or a semimetal's gap on the k-mesh. They aren't statistical, and leave out the method's own error."}, "search": ["the learned potential PET-MAD, with D3's dispersion, relaxed 32 placings of 2 pairs of endings, and has a work of separation of 0.95 J/m² for this one", "Sc₂O₃ ends, before relaxing and in one cell of its face, in Sc₃O₃, ScO₃ at 0.4 Å, ScO₃ at 1.8 Å, Sc₃O₂ at 2.1 Å", "MgSe ends, before relaxing and in one cell of its face, in MgSe, MgSe at 2.7 Å"], "other_endings": ["in the same DFT with Sc₂O₃ ending in ScO₃, Sc₃O₂ at 0.4 Å, O at 0.6 Å, Sc₃O₃ at 2.0 Å, which ranks 0.01 J/m² behind: valence offset +2.47 eV, conduction offset −0.68 eV, dipole +1.32 eV and work of separation 0.86 J/m², with a bare ionisation energy of 6.65 eV for Sc₂O₃ and Mg–O nearest across (its joined cell's furthest atom, of Mg, moved 1.35 Å; less sure, for a rearranged joined cell)", "another pair of endings ties with the first, in this ranking or in the potential's alone, so its values could have come first"], "bonding": "shortest distance across 2.00 Å (Mg–O, the film's atom first); contacts within 1.17 times their covalent radii and 0.7 Å of both atoms' shortest: Mg–O 5.1 per nm² at 2.00–2.13 Å, Se–Sc 5.8 per nm² at 2.64–3.28 Å, Mg–Sc 1.5 per nm² at 3.37–3.41 Å", "structure": {"cell_A": [[8.523, 0.0, 0.0], [2.841, 16.071, 0.0], [0.0, 0.0, 51.84]], "symbols": "O Sc O O Sc Sc O Sc O O Sc O O O Sc Sc O O O Sc O Sc O O Sc Sc O Sc O O Sc O O O Sc Sc O O O Sc O Sc O O Sc Sc O Sc O O Sc O O O Sc Sc O O O Sc O Sc O O Sc Sc O Sc O O Sc O O O Sc Sc O O O Sc O Sc O O Sc Sc O Sc O O Sc O O O Sc Sc O O O Sc O Sc O O Sc Sc O Sc O O Sc O O O Sc Sc O O O Sc O Sc O O Sc Sc O Sc O O Sc O O O Sc Sc O O O Sc O Sc O O Sc Sc O Sc O O Sc O O O Sc Sc O O O Sc O Sc O O Sc Sc O Sc O O Sc O O O Sc Sc O O O Sc O Sc O O Sc Sc O Sc O O Sc O O O Sc Sc O O O Sc O Sc O O Sc Sc O Sc O O Sc O O O Sc Sc O O O Sc O Sc O O Sc Sc O Sc O O Sc O O O Sc Sc O O O Sc Mg Se Mg Se Mg Se Mg Se Mg Se Mg Se Mg Se Mg Se Mg Se Mg Se Mg Se Mg Se Mg Se Mg Se Mg Se Mg Se Mg Se Mg Se Mg Se Mg Se Mg Se Mg Se Mg Se Mg Se Mg Se Mg Se Mg Se Mg Se Mg Se Mg Se Mg Se Mg Se Mg Se Mg Se Mg Se Mg Se Mg Se Mg Se Mg Se Mg Se Mg Se Mg Se Mg Se Mg Se Mg Se Mg Se Mg Se Mg Se Mg Se Mg Se Mg Se Mg Se Mg Se Mg Se Mg Se Mg Se Mg Se Mg Se Mg Se Mg Se Mg Se Mg Se Mg Se", "substrate_atoms": 240, "positions_from_the_learned_potential_A": [[5.07, 3.94, 6.76], [1.15, 2.23, 7.01], [7.68, 1.97, 6.84], [2.6, 6.44, 6.97], [7.09, 16.04, 7.19], [7.05, 4.0, 7.18], [3.16, 1.71, 6.99], [4.49, 5.79, 7.35], [6.59, 6.01, 7.34], [9.22, 4.11, 7.32], [4.39, 2.84, 8.35], [8.94, 7.02, 8.59], [0.93, 1.19, 8.67], [5.23, 0.88, 8.64], [7.3, 1.27, 8.74], [1.64, 5.3, 8.66], [4.75, 7.26, 8.9], [6.46, 3.25, 8.95], [3.64, 4.73, 8.89], [6.86, 7.12, 8.99], [0.83, 4.02, 10.15], [4.04, 0.14, 10.29], [3.5, 2.23, 10.22], [6.35, 5.68, 10.43], [1.42, 2.01, 10.52], [4.25, 6.02, 10.51], [2.17, 6.35, 10.55], [7.31, 3.86, 10.75], [7.85, 1.78, 10.75], [4.88, 16.05, 10.82], [1.62, 4.88, 11.97], [4.86, 7.31, 12.06], [4.86, 0.72, 12.06], [3.78, 4.79, 12.13], [4.06, 2.73, 12.22], [6.9, 6.74, 12.22], [6.09, 3.15, 12.31], [1.9, 2.82, 12.38], [8.11, 5.01, 12.38], [6.9, 1.15, 12.47], [7.85, 7.93, 13.64], [4.06, 6.17, 13.71], [1.9, 5.99, 13.71], [8.11, 2.16, 13.89], [7.1, 4.02, 13.96], [4.26, 0.0, 13.96], [6.09, 5.88, 14.03], [1.62, 1.87, 14.21], [3.78, 2.05, 14.21], [6.35, 0.1, 14.28], [7.31, 6.89, 15.45], [6.09, 3.02, 15.54], [3.78, 5.22, 15.54], [8.11, 4.89, 15.61], [1.62, 5.31, 15.7], [7.31, 1.29, 15.7], [1.9, 3.25, 15.79], [9.34, 7.31, 15.86], [0.82, 0.73, 15.86], [4.06, 3.16, 15.95], [3.66, 8.03, 17.12], [6.9, 4.16, 17.19], [6.35, 6.26, 17.19], [3.51, 1.68, 17.36], [4.26, 6.03, 17.44], [1.42, 2.01, 17.44], [7.85, 2.34, 17.51], [1.62, 7.89, 17.69], [2.17, 5.8, 17.69], [4.86, 4.02, 17.76], [7.31, 0.86, 18.93], [2.02, 3.29, 19.01], [7.7, 4.74, 19.02], [0.94, 0.77, 19.09], [6.9, 6.74, 19.18], [4.06, 2.73, 19.18], [8.94, 7.17, 19.27], [4.74, 6.84, 19.34], [5.27, 1.0, 19.34], [1.22, 5.17, 19.43], [5.01, 3.92, 20.6], [1.22, 2.15, 20.67], [7.58, 1.97, 20.67], [2.43, 6.17, 20.84], [4.26, 0.0, 20.92], [7.1, 4.02, 20.92], [3.25, 1.86, 20.99], [4.46, 5.88, 21.17], [6.62, 6.07, 21.17], [9.19, 4.12, 21.24], [4.44, 2.87, 22.39], [8.9, 7.02, 22.44], [0.95, 1.19, 22.51], [5.25, 0.86, 22.61], [7.3, 1.26, 22.6], [1.6, 5.29, 22.62], [4.7, 7.27, 22.71], [6.47, 3.26, 22.76], [3.62, 4.72, 22.81], [6.85, 7.19, 22.83], [0.76, 3.95, 24.06], [4.09, 0.13, 24.21], [3.51, 2.23, 24.2], [6.22, 5.68, 24.22], [1.4, 1.99, 24.44], [4.11, 6.06, 24.41], [2.03, 6.27, 24.44], [7.21, 3.87, 24.56], [7.79, 1.71, 24.59], [2.07, 0.02, 24.78], [1.43, 4.82, 25.84], [4.82, 7.36, 25.78], [4.8, 0.77, 26.27], [3.54, 4.84, 26.1], [4.0, 2.82, 26.11], [6.72, 6.72, 25.89], [6.05, 3.15, 26.08], [1.78, 2.76, 26.33], [7.91, 5.07, 26.12], [6.79, 1.09, 26.2], [2.22, 11.97, 6.76], [6.84, 10.27, 7.01], [4.84, 10.0, 6.84], [8.29, 14.47, 6.97], [9.93, 8.0, 7.19], [4.2, 12.03, 7.18], [8.84, 9.74, 6.99], [10.18, 13.83, 7.35], [3.75, 14.04, 7.34], [6.38, 12.14, 7.32], [10.07, 10.88, 8.35], [6.1, 15.06, 8.59], [6.62, 9.22, 8.67], [2.39, 8.91, 8.64], [4.46, 9.3, 8.74], [7.32, 13.34, 8.66], [10.43, 15.3, 8.9], [3.62, 11.29, 8.95], [9.33, 12.76, 8.89], [4.02, 15.15, 8.99], [6.51, 12.05, 10.15], [9.72, 8.18, 10.29], [9.19, 10.26, 10.22], [3.51, 13.71, 10.43], [7.1, 10.04, 10.52], [9.93, 14.06, 10.51], [7.85, 14.39, 10.55], [4.47, 11.9, 10.75], [5.01, 9.82, 10.75], [7.72, 8.02, 10.82], [7.31, 12.91, 11.97], [10.55, 15.34, 12.06], [2.02, 8.76, 12.06], [9.46, 12.82, 12.13], [9.74, 10.76, 12.22], [4.06, 14.78, 12.22], [3.25, 11.19, 12.31], [7.58, 10.85, 12.38], [5.27, 13.05, 12.38], [4.06, 9.18, 12.47], [5.01, 15.97, 13.64], [9.74, 14.21, 13.71], [7.58, 14.02, 13.71], [5.27, 10.19, 13.89], [4.26, 12.05, 13.96], [9.94, 8.04, 13.96], [3.25, 13.92, 14.03], [7.31, 9.9, 14.21], [9.46, 10.08, 14.21], [3.51, 8.14, 14.28], [4.46, 14.92, 15.45], [3.25, 11.06, 15.54], [9.46, 13.25, 15.54], [5.27, 12.92, 15.61], [7.31, 13.34, 15.7], [4.46, 9.33, 15.7], [7.58, 11.28, 15.79], [6.5, 15.35, 15.86], [6.5, 8.76, 15.86], [9.74, 11.19, 15.95], [9.34, 16.07, 17.12], [4.06, 12.2, 17.19], [3.51, 14.29, 17.19], [9.19, 9.71, 17.36], [9.94, 14.06, 17.44], [7.1, 10.04, 17.44], [5.01, 10.37, 17.51], [7.31, 15.93, 17.69], [7.85, 13.83, 17.69], [10.55, 12.06, 17.76], [4.46, 8.9, 18.93], [7.7, 11.33, 19.01], [4.86, 12.78, 19.02], [6.62, 8.8, 19.09], [4.06, 14.78, 19.18], [9.74, 10.76, 19.18], [6.09, 15.2, 19.27], [10.43, 14.87, 19.34], [2.43, 9.03, 19.34], [6.9, 13.2, 19.43], [2.17, 11.95, 20.6], [6.9, 10.19, 20.67], [4.74, 10.0, 20.67], [8.11, 14.21, 20.84], [1.42, 8.04, 20.92], [4.26, 12.05, 20.92], [8.94, 9.9, 20.99], [10.15, 13.92, 21.17], [3.78, 14.1, 21.17], [6.35, 12.15, 21.24], [10.17, 10.91, 22.36], [6.12, 15.08, 22.56], [6.62, 9.2, 22.48], [2.45, 8.9, 22.5], [4.47, 9.34, 22.63], [7.35, 13.35, 22.66], [10.47, 15.3, 22.75], [3.68, 11.36, 22.84], [9.37, 12.81, 22.81], [4.08, 15.21, 22.87], [6.58, 12.09, 24.13], [9.72, 8.15, 24.04], [9.17, 10.21, 23.98], [3.6, 13.79, 24.39], [7.15, 10.06, 24.42], [10.0, 14.04, 24.45], [7.96, 14.47, 24.51], [4.52, 11.92, 24.71], [5.1, 9.84, 24.58], [7.69, 8.0, 24.76], [7.52, 12.81, 25.86], [10.73, 15.37, 26.35], [2.2, 8.78, 25.6], [9.57, 12.68, 25.76], [9.87, 10.7, 25.86], [4.2, 14.79, 26.07], [3.39, 11.1, 26.1], [7.84, 10.82, 26.17], [5.53, 13.27, 26.44], [4.0, 9.16, 26.12], [11.0, 15.0, 44.87], [7.22, 1.6, 45.08], [7.22, 1.61, 42.36], [11.01, 14.99, 42.26], [11.01, 14.99, 39.58], [7.22, 1.6, 39.58], [7.22, 1.6, 36.87], [11.01, 14.99, 36.87], [11.01, 14.99, 34.15], [7.22, 1.6, 34.15], [7.2, 1.7, 31.47], [10.89, 15.18, 31.4], [4.49, 0.46, 28.31], [7.42, 1.72, 28.68], [1.22, 2.5, 44.87], [8.8, 5.17, 45.08], [8.8, 5.18, 42.36], [1.22, 2.49, 42.26], [1.22, 2.49, 39.58], [8.8, 5.17, 39.58], [8.8, 5.17, 36.87], [1.22, 2.49, 36.87], [1.22, 2.49, 34.15], [8.8, 5.17, 34.15], [8.97, 5.06, 31.36], [1.27, 2.48, 31.4], [6.97, 4.14, 27.67], [1.02, 5.33, 28.59], [4.69, 0.72, 44.87], [3.75, 3.38, 45.08], [3.75, 3.39, 42.36], [4.7, 0.71, 42.26], [4.69, 0.71, 39.58], [3.75, 3.39, 39.58], [3.75, 3.39, 36.87], [4.69, 0.71, 36.87], [4.69, 0.71, 34.15], [3.75, 3.39, 34.15], [3.83, 3.35, 31.46], [4.68, 0.64, 31.38], [1.49, 2.51, 28.33], [4.03, 3.02, 28.82], [2.8, 6.07, 44.87], [1.85, 8.74, 45.08], [1.85, 8.75, 42.36], [2.8, 6.06, 42.26], [2.8, 6.06, 39.58], [1.85, 8.74, 39.58], [1.85, 8.74, 36.87], [2.8, 6.06, 36.87], [2.8, 6.06, 34.15], [1.85, 8.74, 34.15], [1.94, 8.54, 31.45], [2.92, 6.01, 31.47], [7.99, 8.01, 28.98], [1.79, 9.18, 28.6], [6.27, 4.29, 44.87], [5.33, 6.96, 45.08], [5.33, 6.96, 42.36], [6.27, 4.28, 42.26], [6.27, 4.28, 39.58], [5.33, 6.96, 39.58], [5.33, 6.96, 36.87], [6.27, 4.28, 36.87], [6.27, 4.28, 34.15], [5.33, 6.96, 34.15], [5.44, 6.74, 31.44], [6.38, 4.23, 31.5], [3.6, 5.45, 28.02], [5.93, 6.44, 28.56], [4.38, 9.64, 44.87], [3.43, 12.31, 45.08], [3.43, 12.32, 42.36], [4.38, 9.63, 42.26], [4.38, 9.64, 39.58], [3.43, 12.31, 39.58], [3.43, 12.31, 36.87], [4.38, 9.64, 36.87], [4.38, 9.64, 34.15], [3.43, 12.31, 34.15], [3.23, 12.74, 31.5], [4.41, 9.39, 31.55], [9.12, 11.55, 28.99], [3.11, 12.62, 28.86], [7.85, 7.86, 44.87], [6.9, 10.53, 45.08], [6.9, 10.53, 42.36], [7.85, 7.85, 42.26], [7.85, 7.85, 39.58], [6.9, 10.53, 39.58], [6.9, 10.53, 36.87], [7.85, 7.85, 36.87], [7.85, 7.85, 34.15], [6.9, 10.53, 34.15], [6.77, 10.62, 31.46], [7.94, 7.78, 31.48], [4.03, 10.34, 29.29], [6.56, 10.42, 28.78], [5.95, 13.22, 44.87], [5.01, 15.88, 45.08], [5.01, 15.89, 42.36], [5.96, 13.2, 42.26], [5.96, 13.21, 39.58], [5.01, 15.89, 39.58], [5.01, 15.89, 36.87], [5.96, 13.21, 36.87], [5.96, 13.21, 34.15], [5.01, 15.89, 34.15], [4.97, 15.96, 31.39], [5.84, 13.23, 31.4], [10.71, 15.1, 28.43], [4.85, 15.86, 28.55], [9.43, 11.43, 44.87], [8.48, 14.1, 45.08], [8.48, 14.11, 42.36], [9.43, 11.42, 42.26], [9.43, 11.42, 39.58], [8.48, 14.1, 39.58], [8.48, 14.1, 36.87], [9.43, 11.42, 36.87], [9.43, 11.42, 34.15], [8.48, 14.1, 34.15], [8.35, 14.17, 31.44], [9.32, 11.52, 31.53], [5.66, 13.2, 28.47], [8.24, 14.03, 28.53]], "relaxed_positions_A": [[5.07, 3.94, 6.76], [1.15, 2.23, 7.01], [7.68, 1.97, 6.84], [2.6, 6.44, 6.97], [7.09, 16.04, 7.19], [7.05, 4.0, 7.18], [3.16, 1.71, 6.99], [4.49, 5.79, 7.35], [6.59, 6.01, 7.34], [9.22, 4.11, 7.32], [4.39, 2.84, 8.35], [8.94, 7.02, 8.59], [0.93, 1.19, 8.67], [5.23, 0.88, 8.64], [7.3, 1.27, 8.74], [1.64, 5.3, 8.66], [4.75, 7.26, 8.9], [6.46, 3.25, 8.95], [3.64, 4.73, 8.89], [6.86, 7.12, 8.99], [0.83, 4.02, 10.15], [4.04, 0.14, 10.29], [3.5, 2.23, 10.22], [6.35, 5.68, 10.43], [1.42, 2.01, 10.52], [4.25, 6.02, 10.51], [2.17, 6.35, 10.55], [7.31, 3.86, 10.75], [7.85, 1.78, 10.75], [4.88, 16.05, 10.82], [1.62, 4.88, 11.97], [4.86, 7.31, 12.06], [4.86, 0.72, 12.06], [3.78, 4.79, 12.13], [4.06, 2.73, 12.22], [6.9, 6.74, 12.22], [6.09, 3.15, 12.31], [1.9, 2.82, 12.38], [8.11, 5.01, 12.38], [6.9, 1.15, 12.47], [7.85, 7.93, 13.64], [4.06, 6.17, 13.71], [1.9, 5.99, 13.71], [8.11, 2.16, 13.89], [7.1, 4.02, 13.96], [4.26, 0.0, 13.96], [6.09, 5.88, 14.03], [1.62, 1.87, 14.21], [3.78, 2.05, 14.21], [6.35, 0.1, 14.28], [7.31, 6.89, 15.45], [6.09, 3.02, 15.54], [3.78, 5.22, 15.54], [8.11, 4.89, 15.61], [1.62, 5.31, 15.7], [7.31, 1.29, 15.7], [1.9, 3.25, 15.79], [9.34, 7.31, 15.86], [0.82, 0.73, 15.86], [4.06, 3.16, 15.95], [3.66, 8.03, 17.12], [6.9, 4.16, 17.19], [6.35, 6.26, 17.19], [3.51, 1.68, 17.36], [4.26, 6.03, 17.44], [1.42, 2.01, 17.44], [7.85, 2.34, 17.51], [1.62, 7.89, 17.69], [2.17, 5.8, 17.69], [4.86, 4.02, 17.76], [7.31, 0.86, 18.93], [2.02, 3.29, 19.01], [7.7, 4.74, 19.02], [0.94, 0.77, 19.09], [6.9, 6.74, 19.18], [4.06, 2.73, 19.18], [8.94, 7.17, 19.27], [4.74, 6.84, 19.34], [5.27, 1.0, 19.34], [1.22, 5.17, 19.43], [5.01, 3.92, 20.6], [1.22, 2.15, 20.67], [7.58, 1.97, 20.67], [2.43, 6.17, 20.84], [4.26, 0.0, 20.92], [7.1, 4.02, 20.92], [3.25, 1.86, 20.99], [4.46, 5.88, 21.17], [6.62, 6.07, 21.17], [9.19, 4.12, 21.24], [4.45, 2.87, 22.41], [8.9, 7.02, 22.43], [0.96, 1.19, 22.5], [5.26, 0.86, 22.6], [7.3, 1.26, 22.61], [1.6, 5.29, 22.63], [4.7, 7.27, 22.71], [6.48, 3.27, 22.77], [3.62, 4.72, 22.81], [6.85, 7.19, 22.85], [0.77, 3.96, 24.06], [4.08, 0.12, 24.22], [3.5, 2.22, 24.18], [6.23, 5.68, 24.23], [1.4, 1.99, 24.44], [4.12, 6.06, 24.41], [2.04, 6.29, 24.43], [7.23, 3.87, 24.57], [7.81, 1.72, 24.6], [2.05, 0.02, 24.78], [1.44, 4.82, 25.84], [4.81, 7.34, 25.83], [4.79, 0.77, 26.25], [3.58, 4.82, 26.04], [4.0, 2.8, 26.1], [6.73, 6.73, 25.91], [6.04, 3.14, 26.07], [1.79, 2.77, 26.33], [7.92, 5.05, 26.16], [6.79, 1.09, 26.21], [2.22, 11.97, 6.76], [6.84, 10.27, 7.01], [4.84, 10.0, 6.84], [8.29, 14.47, 6.97], [9.93, 8.0, 7.19], [4.2, 12.03, 7.18], [8.84, 9.74, 6.99], [10.18, 13.83, 7.35], [3.75, 14.04, 7.34], [6.38, 12.14, 7.32], [10.07, 10.88, 8.35], [6.1, 15.06, 8.59], [6.62, 9.22, 8.67], [2.39, 8.91, 8.64], [4.46, 9.3, 8.74], [7.32, 13.34, 8.66], [10.43, 15.3, 8.9], [3.62, 11.29, 8.95], [9.33, 12.76, 8.89], [4.02, 15.15, 8.99], [6.51, 12.05, 10.15], [9.72, 8.18, 10.29], [9.19, 10.26, 10.22], [3.51, 13.71, 10.43], [7.1, 10.04, 10.52], [9.93, 14.06, 10.51], [7.85, 14.39, 10.55], [4.47, 11.9, 10.75], [5.01, 9.82, 10.75], [7.72, 8.02, 10.82], [7.31, 12.91, 11.97], [10.55, 15.34, 12.06], [2.02, 8.76, 12.06], [9.46, 12.82, 12.13], [9.74, 10.76, 12.22], [4.06, 14.78, 12.22], [3.25, 11.19, 12.31], [7.58, 10.85, 12.38], [5.27, 13.05, 12.38], [4.06, 9.18, 12.47], [5.01, 15.97, 13.64], [9.74, 14.21, 13.71], [7.58, 14.02, 13.71], [5.27, 10.19, 13.89], [4.26, 12.05, 13.96], [9.94, 8.04, 13.96], [3.25, 13.92, 14.03], [7.31, 9.9, 14.21], [9.46, 10.08, 14.21], [3.51, 8.14, 14.28], [4.46, 14.92, 15.45], [3.25, 11.06, 15.54], [9.46, 13.25, 15.54], [5.27, 12.92, 15.61], [7.31, 13.34, 15.7], [4.46, 9.33, 15.7], [7.58, 11.28, 15.79], [6.5, 15.35, 15.86], [6.5, 8.76, 15.86], [9.74, 11.19, 15.95], [9.34, 16.07, 17.12], [4.06, 12.2, 17.19], [3.51, 14.29, 17.19], [9.19, 9.71, 17.36], [9.94, 14.06, 17.44], [7.1, 10.04, 17.44], [5.01, 10.37, 17.51], [7.31, 15.93, 17.69], [7.85, 13.83, 17.69], [10.55, 12.06, 17.76], [4.46, 8.9, 18.93], [7.7, 11.33, 19.01], [4.86, 12.78, 19.02], [6.62, 8.8, 19.09], [4.06, 14.78, 19.18], [9.74, 10.76, 19.18], [6.09, 15.2, 19.27], [10.43, 14.87, 19.34], [2.43, 9.03, 19.34], [6.9, 13.2, 19.43], [2.17, 11.95, 20.6], [6.9, 10.19, 20.67], [4.74, 10.0, 20.67], [8.11, 14.21, 20.84], [1.42, 8.04, 20.92], [4.26, 12.05, 20.92], [8.94, 9.9, 20.99], [10.15, 13.92, 21.17], [3.78, 14.1, 21.17], [6.35, 12.15, 21.24], [10.18, 10.91, 22.38], [6.12, 15.09, 22.55], [6.63, 9.21, 22.47], [2.45, 8.9, 22.49], [4.47, 9.34, 22.65], [7.35, 13.35, 22.67], [10.46, 15.3, 22.75], [3.69, 11.36, 22.84], [9.37, 12.81, 22.81], [4.07, 15.21, 22.89], [6.58, 12.09, 24.12], [9.72, 8.15, 24.04], [9.18, 10.21, 23.99], [3.59, 13.79, 24.39], [7.16, 10.07, 24.42], [10.0, 14.05, 24.48], [7.95, 14.47, 24.51], [4.52, 11.92, 24.72], [5.1, 9.83, 24.59], [7.69, 8.01, 24.75], [7.5, 12.82, 25.87], [10.71, 15.37, 26.34], [2.21, 8.78, 25.6], [9.56, 12.67, 25.76], [9.86, 10.7, 25.9], [4.18, 14.78, 26.1], [3.38, 11.1, 26.09], [7.82, 10.82, 26.16], [5.52, 13.27, 26.43], [3.99, 9.17, 26.15], [10.98, 15.05, 44.94], [7.2, 1.65, 45.15], [7.2, 1.66, 42.43], [10.99, 15.04, 42.33], [10.99, 15.05, 39.65], [7.2, 1.65, 39.65], [7.2, 1.65, 36.94], [10.99, 15.05, 36.94], [10.99, 15.05, 34.22], [7.2, 1.65, 34.22], [7.18, 1.74, 31.53], [10.87, 15.22, 31.44], [4.47, 0.47, 28.32], [7.45, 1.75, 28.67], [1.2, 2.55, 44.94], [8.78, 5.22, 45.15], [8.78, 5.23, 42.43], [1.2, 2.54, 42.33], [1.2, 2.55, 39.65], [8.78, 5.22, 39.65], [8.78, 5.22, 36.94], [1.2, 2.55, 36.94], [1.2, 2.55, 34.22], [8.78, 5.22, 34.22], [8.94, 5.07, 31.56], [1.26, 2.52, 31.42], [6.9, 4.11, 27.67], [1.21, 5.37, 28.55], [4.67, 0.77, 44.94], [3.73, 3.44, 45.15], [3.73, 3.44, 42.43], [4.68, 0.76, 42.33], [4.68, 0.76, 39.65], [3.73, 3.44, 39.65], [3.73, 3.44, 36.94], [4.68, 0.76, 36.94], [4.68, 0.76, 34.22], [3.73, 3.44, 34.22], [3.81, 3.4, 31.5], [4.66, 0.7, 31.41], [1.51, 2.49, 28.34], [4.06, 3.05, 28.8], [2.78, 6.13, 44.94], [1.83, 8.79, 45.15], [1.83, 8.8, 42.43], [2.78, 6.11, 42.33], [2.78, 6.12, 39.65], [1.83, 8.8, 39.65], [1.83, 8.8, 36.94], [2.78, 6.12, 36.94], [2.78, 6.12, 34.22], [1.83, 8.8, 34.22], [1.9, 8.65, 31.58], [2.87, 6.09, 31.55], [8.4, 7.55, 29.04], [1.79, 9.25, 28.59], [6.25, 4.34, 44.94], [5.31, 7.01, 45.15], [5.31, 7.02, 42.43], [6.25, 4.33, 42.33], [6.25, 4.33, 39.65], [5.31, 7.01, 39.65], [5.31, 7.01, 36.94], [6.25, 4.33, 36.94], [6.25, 4.33, 34.22], [5.31, 7.01, 34.22], [5.4, 6.82, 31.53], [6.36, 4.3, 31.55], [3.74, 5.5, 27.91], [6.04, 6.46, 28.57], [4.36, 9.7, 44.94], [3.41, 12.36, 45.15], [3.41, 12.37, 42.43], [4.36, 9.69, 42.33], [4.36, 9.69, 39.65], [3.41, 12.37, 39.65], [3.41, 12.37, 36.94], [4.36, 9.69, 36.94], [4.36, 9.69, 34.22], [3.41, 12.37, 34.22], [3.22, 12.77, 31.55], [4.37, 9.47, 31.61], [9.07, 11.57, 29.05], [3.07, 12.67, 28.87], [7.83, 7.91, 44.94], [6.88, 10.58, 45.15], [6.89, 10.59, 42.43], [7.83, 7.9, 42.33], [7.83, 7.9, 39.65], [6.88, 10.58, 39.65], [6.88, 10.58, 36.94], [7.83, 7.9, 36.94], [7.83, 7.9, 34.22], [6.88, 10.58, 34.22], [6.75, 10.65, 31.49], [7.91, 7.87, 31.5], [4.02, 10.39, 29.34], [6.51, 10.57, 28.82], [5.93, 13.27, 44.94], [4.99, 15.94, 45.15], [4.99, 15.94, 42.43], [5.94, 13.26, 42.33], [5.94, 13.26, 39.65], [4.99, 15.94, 39.65], [4.99, 15.94, 36.94], [5.94, 13.26, 36.94], [5.94, 13.26, 34.22], [4.99, 15.94, 34.22], [4.95, 15.97, 31.45], [5.82, 13.29, 31.47], [10.69, 15.1, 28.46], [4.83, 15.87, 28.56], [9.41, 11.48, 44.94], [8.46, 14.15, 45.15], [8.46, 14.16, 42.43], [9.41, 11.47, 42.33], [9.41, 11.47, 39.65], [8.46, 14.15, 39.65], [8.46, 14.15, 36.94], [9.41, 11.47, 36.94], [9.41, 11.47, 34.22], [8.46, 14.15, 34.22], [8.34, 14.22, 31.51], [9.31, 11.55, 31.58], [5.64, 13.14, 28.49], [8.22, 14.07, 28.55]], "largest_force_eV_per_A": 0.067}, "notes_on_the_results": {"warnings": ["The joined cell has rearranged, moving an atom of Mg in MgSe by 1.4 Å, and another search could end elsewhere."]}, "run_times": ["structure search with the learned potential PET-MAD and D3 (366 atoms): 1,108 s on 16 vCPUs (AMD EPYC).", "r²SCAN+rVV10 potentials and edges of a bulk crystal in our DFT code, 2 runs (2 to 40 atoms): 5 to 10 s each on 16 vCPUs (AMD EPYC, Intel Xeon).", "HSE06 band edges of a bulk crystal in our DFT code (40 atoms): 41 s on 60 vCPUs (AMD EPYC).", "HSE06 band edges of a bulk crystal in our DFT code (2 atoms): 6 s on 16 vCPUs (AMD EPYC).", "r²SCAN+rVV10 relaxation of a slab in our DFT code, 5 runs (126 to 366 atoms): 150 to 3,788 s each on 16 vCPUs (AMD EPYC).", "r²SCAN+rVV10 single point of a slab in our DFT code, 2 runs (366 atoms): 560 to 767 s each on 60 vCPUs (Intel Xeon).", "r²SCAN+rVV10 single point of a slab in our DFT code, 3 runs (126 to 240 atoms): 172 to 414 s each on 16 vCPUs (AMD EPYC)."]}